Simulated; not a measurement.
{"formula": "V12NiPt3", "space_group": "Pmmm", "property": "Bader charges", "method": {"name": "r²SCAN, with Bader's analysis of the density", "program": "our DFT code", "known_error": "In our tests on over 100 crystals, our DFT code's and VASP's mean charges of an element differed by 0.01 e in the median, and by about 0.3 e at most, in perchlorates, where our DFT code's match a calculation with all the electrons."}, "notes": ["Sites are numbered by element in the order of the structure's list, and are given only where an element's atoms differ by 0.05 e or more.", "A Bader charge is not an oxidation state: in a salt it's usually smaller, and in an alloy it also counts how the atoms share the space.", "Our own script averages the atoms' charges, and gives any maximum of the density on a bond between two like atoms of a non-metal or metalloid to those atoms.", "Electrons between the atoms, as in an electride, count as an atom's unless the density has a maximum there.", "The values leave out spin–orbit coupling.", "The remaining notes are on the crystal's structure and ground state.", "r²SCAN can give a metal moments that are too large, or that the real one lacks, and can choose the wrong order."], "caution": "The crystal's structure or ground state is in some doubt; see the notes after the results.", "values": {"mean_charges_e": {"V": 0.7, "Ni": -1.45, "Pt": -2.32}, "charges_of_unlike_sites_e": {"V1": 0.63, "V2": 0.77, "V3": 0.62, "V4": 0.79, "V5": 0.7}, "mean_basin_volumes_Å3": {"V": 11.0, "Ni": 16.4, "Pt": 22.3}}, "structure": {"cell": {"a": 4.761, "b": 4.761, "c": 9.512}, "sites": [["V", "2i", 0.2555, 0, 0], ["V", "2j", 0.2513, 0, 0.5], ["V", "2r", 0, 0.5, 0.1221], ["V", "2r", 0, 0.5, 0.3736], ["V", "4v", 0.5, 0.2529, 0.2447], ["Ni", "1f", 0.5, 0.5, 0], ["Pt", "1h", 0.5, 0.5, 0.5], ["Pt", "2q", 0, 0, 0.2494]], "relaxed_in": "r²SCAN", "starting_structure": "a guess, made by putting other elements into another crystal's structure, and relaxing or resizing it with learned potentials"}, "ground_state": {"method": "r²SCAN", "program": "our DFT code", "energy_above_hull_meV_per_atom": 16, "magnetic_order": "antiferromagnetic"}, "notes_on_the_results": {"notes": ["The remaining notes are on the crystal's structure and ground state.", "In its magnetic order, a distortion shifts atoms by up to 0.01 Å, which is averaged out in the structure that is given."]}, "run_times": {"this_property": ["Our DFT code, r²SCAN single point with Bader charges (16 atoms, 448 k-points, spin-polarised): 4.2 min on 16 vCPUs (AMD EPYC)."]}}